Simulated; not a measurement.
{"formula": "BaBO2(OH)", "space_group": "P2_1/c", "property": "effective masses", "method": {"name": "r²SCAN without spin–orbit coupling or phonons, as the bare bands' conductivity masses, averaged over each edge's carriers at 300 K", "program": "The DFT code and BoltzTraP2 26.3.1", "known_error": "We have no test on bands as narrow as its holes', whose masses depend strongly on the functional, and whose real carriers often hop as small polarons, while in our tests the electrons' masses of 12 semiconductors were 8% off HSE06's."}, "notes": ["A carrier's mass is the harmonic mean over directions.", "The distance to the next band is the least at one k-point, among the states within 0.1 eV of the edge.", "Coordinates of k are in the reciprocal axes of the conventional cell.", "The remaining notes are on the crystal's structure and ground state.", "The gap in r²SCAN is typically 20 to 30% too narrow, by our tests."], "caution": "The crystal's structure or ground state is in some doubt; see the notes after the results.", "structure": {"cell": {"a": 4.196, "b": 10.168, "c": 8.628, "beta": 115.76}, "sites": [["Ba", "4e", 0.0584, 0.0138, 0.2692], ["H", "4e", 0.1782, 0.7358, 0.6063], ["B", "4e", 0.3035, 0.2485, 0.6045], ["O", "4e", 0.009, 0.1781, 0.9819], ["O", "4e", 0.3139, 0.1165, 0.5865], ["O", "4e", 0.461, 0.678, 0.2643]], "relaxed_in": "r²SCAN", "starting_structure": "a guess, made by putting other elements into another crystal's structure, and relaxing or resizing it with learned potentials"}, "values": {"electron_mass_mₑ": 0.54, "electron_masses_by_direction_mₑ": {"at 15° from c": 0.49, "along b": 0.55, "at 15° from the normal to the bc plane": 0.57}, "electron_density_of_states_mass_mₑ": 0.53, "effective_density_of_conduction_states_at_300_K_per_cm3": 9.7e+18, "conduction_bottom_at": "Γ", "distance_to_the_next_conduction_band_eV": 0.83, "hole_mass_mₑ": 3.4, "hole_masses_by_direction_mₑ": {"at 22° from [101]": 1.6, "along b": 7.0, "at 19° from [10−1]": 9.5}, "hole_density_of_states_mass_mₑ": 4.4, "effective_density_of_valence_states_at_300_K_per_cm3": 2.3e+20, "valence_top_at": "zone-boundary point k = (0.5, 0, 0)", "distance_to_the_next_valence_band_eV": 0.0}, "ground_state": {"method": "r²SCAN", "program": "dft", "energy_above_hull_meV_per_atom": 7, "magnetic_order": "none"}, "notes_on_the_results": {"notes": ["The remaining notes are on the crystal's structure and ground state.", "The crystal lies 7 meV per atom above another structure of this formula, one from our own calculations in space group P2_1/c too but with its atoms arranged differently."]}, "run_times": {"this_property": ["r²SCAN single point with band energies, 5 runs (24 atoms, 36 k-points): from 9 s (bands at 58 k-points) to 18 s (bands at 320 k-points) on 16 vCPUs (AMD EPYC), summing to 76 s.", "BoltzTraP2, band interpolation and Boltzmann transport (24 atoms, 5 bands, 562 irreducible k-points): 5 s on 4 vCPUs (AMD EPYC).", "Together these used 21 vCPU-minutes."]}}